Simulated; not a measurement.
{"formula": "RbSeO3F", "space_group": "Pnma", "property": "Bader charges", "method": {"name": "r²SCAN, with Bader's analysis of the density", "program": "our DFT code", "known_error": "In our tests on over 100 crystals, our DFT code's and VASP's mean charges of an element differed by 0.01 e in the median, and by about 0.3 e at most, in perchlorates, where our DFT code's match a calculation with all the electrons."}, "notes": ["A Bader charge is not an oxidation state: in a salt it's usually smaller, and in an alloy it also counts how the atoms share the space.", "Our own script averages the atoms' charges, and gives any maximum of the density on a bond between two like atoms of a non-metal or metalloid to those atoms.", "The remaining notes are on the crystal's structure and ground state.", "The gap in r²SCAN is typically 20 to 30% too narrow, by our tests."], "caution": "The crystal's structure or ground state is in some doubt; see the notes after the results.", "structure": {"cell": {"a": 8.395, "b": 6.703, "c": 7.56}, "sites": [["Rb", "4c", 0.1593, 0.25, 0.1738], ["Se", "4c", 0.082, 0.25, 0.692], ["O", "4c", 0.4533, 0.25, 0.9655], ["O", "8d", 0.0986, 0.048, 0.8067], ["F", "4c", 0.2642, 0.25, 0.572]], "relaxed_in": "r²SCAN", "starting_structure": "a guess, made by putting other elements into another crystal's structure, and relaxing or resizing it with learned potentials"}, "values": {"mean_charges_e": {"Rb": 0.92, "Se": 2.95, "O": -1.07, "F": -0.66}, "mean_basin_volumes_Å3": {"Rb": 26.3, "Se": 8.7, "O": 18.4, "F": 16.2}}, "ground_state": {"method": "r²SCAN", "program": "our DFT code", "energy_above_hull_meV_per_atom": 0, "magnetic_order": "none"}, "notes_on_the_results": {"notes": ["The remaining notes are on the crystal's structure and ground state.", "The crystal's relaxation moved far from the starting structure."]}, "run_times": {"this_property": ["Our DFT code, r²SCAN single point with Bader charges (24 atoms, 96 k-points): 22 s on 16 vCPUs (Intel Xeon)."]}}